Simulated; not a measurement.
{"material": "Cmcm Gd₃NbO₇(010) on Pbca ZnAs(100)", "family": "junctions of semiconductors and insulators", "design": {"substrate": "ZnAs", "film": "Gd3NbO7", "fit": 1}, "method": "One abrupt interface between two stoichiometric slabs in vacuum, at 0 K, with the film strained to the substrate. Indices are on the axes of each space group's standard setting. Each crystal was relaxed beforehand in r²SCAN+rVV10 in VASP. The learned potential PET-MAD ranked its faces and endings, and with D3 chose the arrangement, and but for magnetic metals and some other magnets set the film's thinning and inner displacements and each slab's far face, which DFT holds as they are. r²SCAN+rVV10 in our DFT code (PAW, 480 eV, dipole correction) relaxed up to 6 Å on each side of the interface, and the same atoms of each slab alone, for up to three pairs of endings. The values are those of the pair with the highest work of separation less the cost of its two cuts, which is the potential's less what the bare slabs gain in DFT. Band edges are those of the unstrained bulk crystals in HSE06, plus any spin–orbit shift, lined up by the atoms' potentials in each slab's middle, and followed to the interface along any field there. The spin–orbit shifts of ZnAs and Gd₃NbO₇ are from r²SCAN in VASP.", "check_against_measurements": {"summary": "The valence offsets were compared with published measurements on 103 pairs, whatever face was measured, and the conduction offsets on 40, many of them derived from measured gaps. They were 0.91 and 0.93 eV off (root mean square). Half of the valence offsets were within 0.38 eV, but 19 missed by over 1 eV, and the worst by 3.9 eV. Sorted afterwards, those with a face that is said to be made neutral by a partly filled plane, or with a warning of a field, did no better than predicting no change, and those with a gap of over 6 eV were about 1.2 eV off. The work and the dipole are unchecked. About a fifth of the library was added after this comparison: most of its magnets, ordered alloys and semimetals, every crystal of over 24 atoms, and those with Pr, Nd or a noble gas.", "properties": {"valence offset": {"bar": "missed, with a mean error in a change of 0.92 eV, against a bar of 0.35 and 1.76 for predicting no change", "least_change_taken_as_resolved": "0.95 eV"}, "conduction offset": {"bar": "missed, with a mean error in a change of 0.70 eV, against a bar of 0.35 and 1.42 for predicting no change", "least_change_taken_as_resolved": "0.95 eV"}}}, "known_limit": "Where our DFT code holds a lanthanide's 4f shell in the core, it uses pslibrary's PAW files with an added f projector. That projector was set by agreement with VASP, so a repeat in VASP isn't wholly independent.", "warnings": ["The 4f electrons of Gd are held in the core, as for a trivalent atom, by pslibrary's PAW files with an added f projector that was set by agreement with VASP.", "Nothing tests how far the two crystals would react in time, or whether this interface could be grown. Other faces, endings or oxygen contents can give very different values."], "caution": "Some of these results are doubtful; see the notes after them.", "substrate": {"formula": "ZnAs", "space_group": "Pbca", "lattice_lengths_A": [5.661, 7.215, 7.531], "face": "(100)", "cells_in_the_ending": 1, "outer_planes_before_relaxing": "As₂, Zn₂ at 0.6 Å, Zn₂ at 1.0 Å, As₂ at 1.6 Å", "on_the_relaxed_bare_face": "each element's outermost atom lies at a depth of 0.0 Å for As and 1.1 Å for Zn", "hse06_gap_eV": 0.91, "r2scan_rvv10_gap_without_spin_orbit_coupling_eV": 0.78, "spin_orbit_coupling_included": true, "bare_ionisation_energy_eV": 5.19, "bare_electron_affinity_eV": 4.28}, "film": {"formula": "Gd3NbO7", "space_group": "Cmcm", "lattice_lengths_A": [7.429, 10.543, 7.512], "face": "(010)", "cells_in_the_ending": 1, "outer_planes_before_relaxing": "O, Gd₂ at 1.4 Å, O₅ at 2.5 Å (the cut goes through a plane of O₆, and leaves it partly filled, with O)", "on_the_relaxed_bare_face": "each element's outermost atom lies at a depth of 0.0 Å for O, 1.4 Å for Gd and 3.6 Å for Nb", "note": "The lattice lengths are the unstrained crystal's, and the bare levels the strained film's.", "hse06_gap_eV": 4.26, "r2scan_rvv10_gap_without_spin_orbit_coupling_eV": 3.24, "spin_orbit_coupling_included": true, "bare_ionisation_energy_eV": 6.98, "bare_electron_affinity_eV": 2.72}, "fit": "1 cell of Gd₃NbO₇(010) on 1 of ZnAs(100), with [100] along [010], in 54.3 Å² and 152 atoms; the film is strained by +0.2% and −2.9% in the plane and +0.9% along its normal", "values": {"valence_offset_eV": -2.48, "conduction_offset_eV": 0.87, "work_of_separation_J_per_m2": 1.08, "shortest_distance_across_A": 2.02, "interface_dipole_eV": -0.69, "alignment": "straddling (type I), with the lower conduction edge in ZnAs and the higher valence edge in ZnAs"}, "standard_errors": {}, "definitions": {"valence_offset_eV": "The film's valence edge less the substrate's.", "conduction_offset_eV": "The film's conduction edge less the substrate's.", "work_of_separation_J_per_m2": "The energy to part the interface into two relaxed slabs, with the film still strained.", "shortest_distance_across_A": "The shortest distance between an atom of the substrate and one of the film.", "interface_dipole_eV": "How far joining raises the film's levels against the substrate's, from where a common vacuum level puts them."}, "search": ["the learned potential PET-MAD, with D3's dispersion, relaxed 32 placings, and has a work of separation of 1.10 J/m² for this one", "ZnAs ends, before relaxing and in one cell of its face, in As₂, Zn₂ at 0.6 Å, Zn₂ at 1.0 Å, As₂ at 1.6 Å", "Gd₃NbO₇ ends, before relaxing and in one cell of its face, in O, Gd₂ at 1.4 Å, O₅ at 2.5 Å (the cut goes through a plane of O₆, and leaves it partly filled, with O)", "the potential has no spin, and was given Y in place of Gd"], "other_endings": [], "bonding": "shortest distance across 2.02 Å (O–Zn, the film's atom first); contacts within 1.17 times their covalent radii and 0.7 Å of both atoms' shortest: O–Zn 3.7 per nm² at 2.02–2.08 Å, Gd–As 3.7 per nm² at 2.97–3.03 Å", "structure": {"cell_A": [[7.215, 0.0, 0.0], [0.0, 7.531, 0.0], [0.0, 0.0, 60.48]], "symbols": "As As Zn Zn Zn Zn As As As As Zn Zn Zn Zn As As As As Zn Zn Zn Zn As As As As Zn Zn Zn Zn As As As As Zn Zn Zn Zn As As As As Zn Zn Zn Zn As As As As Zn Zn Zn Zn As As As As Zn Zn Zn Zn As As O Gd Gd O O O O O O Gd Gd Nb Nb O O O O O O O Gd Gd Gd Gd O O O O O O O Gd Gd Nb Nb O O O O O O O Gd Gd Gd Gd O O O O O O O Gd Gd Nb Nb O O O O O O O Gd Gd Gd Gd O O O O O O O Gd Gd Nb Nb O O O O O O Gd Gd O", "substrate_atoms": 64, "positions_from_the_learned_potential_A": [[4.18, 4.56, 7.51], [6.65, 0.8, 7.51], [0.92, 2.31, 8.61], [2.69, 6.08, 8.6], [6.12, 4.93, 8.91], [4.72, 1.16, 8.92], [3.15, 3.08, 9.18], [0.46, 6.85, 9.18], [4.13, 6.82, 10.57], [6.7, 3.06, 10.57], [0.83, 0.99, 11.19], [2.78, 4.75, 11.19], [6.38, 6.52, 11.52], [4.44, 2.76, 11.52], [3.08, 0.78, 12.16], [0.54, 4.55, 12.16], [4.14, 4.53, 13.4], [6.68, 0.76, 13.4], [0.84, 2.76, 13.95], [2.77, 6.53, 13.95], [6.38, 4.77, 14.39], [4.44, 1.0, 14.39], [3.07, 3.0, 14.95], [0.53, 6.77, 14.95], [4.14, 6.77, 16.23], [6.68, 3.0, 16.23], [0.84, 1.0, 16.78], [2.77, 4.77, 16.78], [6.38, 6.53, 17.22], [4.44, 2.76, 17.22], [3.07, 0.76, 17.78], [0.53, 4.53, 17.78], [4.14, 4.53, 19.06], [6.68, 0.76, 19.06], [0.84, 2.76, 19.61], [2.77, 6.53, 19.61], [6.38, 4.77, 20.05], [4.44, 1.0, 20.05], [3.07, 3.0, 20.61], [0.53, 6.77, 20.61], [4.14, 6.77, 21.89], [6.68, 3.0, 21.89], [0.84, 1.0, 22.44], [2.77, 4.77, 22.44], [6.38, 6.53, 22.88], [4.44, 2.76, 22.88], [3.07, 0.76, 23.44], [0.53, 4.53, 23.44], [4.14, 4.57, 24.66], [6.69, 0.75, 24.71], [0.78, 2.76, 25.29], [2.73, 6.53, 25.33], [6.37, 4.8, 25.69], [4.43, 0.97, 25.64], [3.05, 3.07, 26.18], [0.49, 6.78, 26.33], [4.12, 6.73, 27.66], [6.76, 3.1, 27.58], [0.68, 1.01, 28.2], [2.46, 4.89, 27.93], [6.39, 6.27, 28.67], [4.51, 2.49, 28.06], [3.06, 0.9, 29.07], [0.57, 4.41, 29.34], [3.14, 4.16, 52.97], [1.56, 4.16, 51.64], [4.72, 4.16, 51.65], [6.75, 4.16, 50.83], [1.58, 2.14, 50.64], [1.58, 6.19, 50.64], [4.7, 2.14, 50.64], [4.7, 6.19, 50.65], [3.14, 4.16, 50.02], [6.75, 5.93, 49.33], [6.74, 2.4, 49.33], [3.14, 6.12, 49.48], [3.14, 2.21, 49.48], [3.14, 0.4, 48.7], [4.56, 2.5, 48.06], [4.56, 5.82, 48.06], [1.73, 2.51, 48.05], [1.73, 5.82, 48.06], [6.75, 0.4, 48.27], [6.75, 4.16, 48.02], [4.82, 0.4, 46.98], [1.47, 0.4, 46.98], [5.03, 4.16, 46.61], [1.26, 4.16, 46.61], [3.14, 0.4, 45.58], [3.15, 4.16, 45.51], [5.32, 2.04, 45.46], [5.32, 6.29, 45.46], [0.97, 2.04, 45.46], [0.97, 6.29, 45.46], [6.75, 4.16, 44.85], [3.15, 6.05, 44.15], [3.15, 2.28, 44.15], [6.75, 6.05, 44.15], [6.75, 2.28, 44.15], [6.75, 0.4, 43.44], [0.97, 2.52, 42.83], [0.97, 5.8, 42.83], [5.32, 2.52, 42.83], [5.32, 5.8, 42.83], [3.14, 0.4, 42.79], [3.15, 4.16, 42.72], [1.21, 0.4, 41.68], [5.08, 0.4, 41.68], [1.47, 4.16, 41.3], [4.82, 4.16, 41.3], [6.75, 0.4, 40.26], [6.75, 4.16, 40.19], [1.71, 2.04, 40.15], [1.71, 6.29, 40.15], [4.58, 2.04, 40.15], [4.58, 6.29, 40.15], [3.14, 4.16, 39.54], [6.75, 6.05, 38.83], [6.75, 2.28, 38.83], [3.14, 6.05, 38.83], [3.15, 2.28, 38.83], [3.14, 0.4, 38.12], [4.58, 2.52, 37.52], [4.58, 5.8, 37.52], [1.71, 2.52, 37.52], [1.71, 5.8, 37.52], [6.75, 0.4, 37.47], [6.75, 4.16, 37.4], [4.87, 0.4, 36.38], [1.42, 0.39, 36.39], [5.08, 4.16, 36.0], [1.21, 4.17, 36.0], [3.14, 0.4, 35.05], [3.14, 4.16, 34.76], [5.33, 2.05, 34.89], [5.32, 6.27, 34.88], [0.94, 2.05, 34.91], [0.95, 6.28, 34.9], [6.75, 4.17, 34.24], [3.17, 6.16, 33.72], [3.16, 2.16, 33.72], [6.75, 5.99, 33.44], [6.76, 2.34, 33.47], [6.75, 0.4, 32.88], [1.12, 2.4, 32.33], [1.11, 5.91, 32.31], [5.2, 2.43, 32.3], [5.21, 5.92, 32.27], [3.17, 0.38, 32.35], [1.25, 0.39, 31.35], [5.06, 0.44, 31.28], [6.8, 0.35, 29.83]], "relaxed_positions_A": [[4.18, 4.56, 7.51], [6.65, 0.8, 7.51], [0.92, 2.31, 8.61], [2.69, 6.08, 8.6], [6.12, 4.93, 8.91], [4.72, 1.16, 8.92], [3.15, 3.08, 9.18], [0.46, 6.85, 9.18], [4.13, 6.82, 10.57], [6.7, 3.06, 10.57], [0.83, 0.99, 11.19], [2.78, 4.75, 11.19], [6.38, 6.52, 11.52], [4.44, 2.76, 11.52], [3.08, 0.78, 12.16], [0.54, 4.55, 12.16], [4.14, 4.53, 13.4], [6.68, 0.76, 13.4], [0.84, 2.76, 13.95], [2.77, 6.53, 13.95], [6.38, 4.77, 14.39], [4.44, 1.0, 14.39], [3.07, 3.0, 14.95], [0.53, 6.77, 14.95], [4.14, 6.77, 16.23], [6.68, 3.0, 16.23], [0.84, 1.0, 16.78], [2.77, 4.77, 16.78], [6.38, 6.53, 17.22], [4.44, 2.76, 17.22], [3.07, 0.76, 17.78], [0.53, 4.53, 17.78], [4.14, 4.53, 19.06], [6.68, 0.76, 19.06], [0.84, 2.76, 19.61], [2.77, 6.53, 19.61], [6.38, 4.77, 20.05], [4.44, 1.0, 20.05], [3.07, 3.0, 20.61], [0.53, 6.77, 20.61], [4.14, 6.77, 21.89], [6.68, 3.0, 21.89], [0.84, 1.0, 22.44], [2.77, 4.77, 22.44], [6.38, 6.53, 22.88], [4.44, 2.76, 22.88], [3.07, 0.76, 23.44], [0.53, 4.53, 23.44], [4.14, 4.56, 24.68], [6.68, 0.74, 24.72], [0.77, 2.75, 25.27], [2.74, 6.52, 25.32], [6.38, 4.78, 25.7], [4.42, 0.94, 25.67], [3.03, 3.05, 26.18], [0.5, 6.77, 26.33], [4.12, 6.72, 27.65], [6.77, 3.07, 27.57], [0.72, 1.0, 28.18], [2.45, 4.88, 27.93], [6.42, 6.3, 28.63], [4.51, 2.51, 28.06], [3.07, 0.89, 29.07], [0.54, 4.42, 29.35], [3.16, 4.18, 53.13], [1.58, 4.18, 51.8], [4.74, 4.18, 51.8], [6.77, 4.18, 50.99], [1.6, 2.16, 50.79], [1.6, 6.21, 50.8], [4.72, 2.16, 50.8], [4.72, 6.21, 50.8], [3.16, 4.18, 50.17], [6.76, 5.95, 49.48], [6.76, 2.42, 49.49], [3.16, 6.14, 49.64], [3.16, 2.23, 49.63], [3.16, 0.42, 48.85], [4.58, 2.52, 48.21], [4.58, 5.84, 48.21], [1.75, 2.53, 48.21], [1.75, 5.84, 48.21], [6.77, 0.42, 48.42], [6.77, 4.18, 48.17], [4.84, 0.42, 47.13], [1.49, 0.42, 47.13], [5.05, 4.18, 46.76], [1.28, 4.19, 46.77], [3.16, 0.42, 45.73], [3.16, 4.18, 45.66], [5.34, 2.06, 45.62], [5.34, 6.31, 45.62], [0.99, 2.06, 45.62], [0.99, 6.31, 45.62], [6.77, 4.18, 45.01], [3.16, 6.07, 44.3], [3.16, 2.3, 44.3], [6.77, 6.07, 44.3], [6.77, 2.3, 44.3], [6.77, 0.42, 43.59], [0.99, 2.54, 42.99], [0.99, 5.82, 42.99], [5.34, 2.54, 42.99], [5.34, 5.82, 42.99], [3.16, 0.42, 42.94], [3.16, 4.18, 42.87], [1.23, 0.42, 41.83], [5.09, 0.42, 41.83], [1.49, 4.18, 41.45], [4.84, 4.18, 41.45], [6.77, 0.42, 40.42], [6.77, 4.18, 40.34], [1.73, 2.06, 40.3], [1.73, 6.31, 40.3], [4.6, 2.06, 40.3], [4.6, 6.31, 40.3], [3.16, 4.18, 39.69], [6.77, 6.07, 38.98], [6.77, 2.3, 38.98], [3.16, 6.07, 38.98], [3.16, 2.3, 38.98], [3.16, 0.42, 38.28], [4.6, 2.54, 37.67], [4.6, 5.82, 37.67], [1.73, 2.54, 37.67], [1.73, 5.82, 37.67], [6.77, 0.42, 37.62], [6.77, 4.18, 37.55], [4.88, 0.42, 36.52], [1.45, 0.42, 36.52], [5.1, 4.18, 36.11], [1.22, 4.19, 36.11], [3.16, 0.42, 35.11], [3.16, 4.18, 34.87], [5.36, 2.07, 35.01], [5.35, 6.29, 34.99], [0.95, 2.07, 35.02], [0.96, 6.3, 35.01], [6.76, 4.19, 34.31], [3.18, 6.18, 33.78], [3.18, 2.19, 33.78], [6.76, 6.02, 33.55], [6.78, 2.35, 33.57], [6.76, 0.43, 32.97], [1.13, 2.42, 32.43], [1.12, 5.94, 32.41], [5.22, 2.45, 32.4], [5.23, 5.95, 32.37], [3.19, 0.41, 32.39], [1.25, 0.42, 31.37], [5.08, 0.47, 31.3], [6.82, 0.36, 29.81]], "largest_force_eV_per_A": 0.084}, "notes_on_the_results": {"warnings": ["Gd₃NbO₇'s bare levels, and so the dipole, are those of its partly filled plane, and may be far from a real surface's. So may the line-up, where the crystals hardly bond.", "The comparison with measurements had no search of the whole zone, and took every spin–orbit shift from r²SCAN, so it doesn't test how the edges of ZnAs are found here."]}, "run_times": ["structure search with the learned potential PET-MAD and D3 (152 atoms): 441 s on 16 vCPUs (Intel Xeon).", "r²SCAN+rVV10 potentials and edges of a bulk crystal in our DFT code (16 atoms): 7 s on 16 vCPUs (AMD EPYC).", "HSE06 band edges of a bulk crystal in our DFT code (16 atoms): 13 s on 16 vCPUs (AMD EPYC).", "r²SCAN+rVV10 potentials and edges of a bulk crystal in our DFT code (22 atoms): 8 s on 16 vCPUs (AMD EPYC).", "HSE06 band edges of a bulk crystal in our DFT code (22 atoms): 48 s on 60 vCPUs (AMD EPYC).", "r²SCAN+rVV10 relaxation of a slab in our DFT code, 2 runs (88 to 152 atoms): 122 to 4,255 s each on 16 vCPUs (AMD EPYC).", "r²SCAN+rVV10 single point of a slab in our DFT code, 2 runs (88 to 152 atoms): 154 to 4,975 s each on 16 vCPUs (AMD EPYC).", "r²SCAN+rVV10 relaxation of a slab in our DFT code (64 atoms): 36 s on 16 vCPUs (AMD EPYC).", "r²SCAN+rVV10 single point of a slab in our DFT code (64 atoms): 77 s on 16 vCPUs (AMD EPYC).", "HSE06 band edges of ZnAs, at listed points and over the zone, in our DFT code (16 atoms): 15 s on 16 vCPUs (AMD EPYC).", "HSE06 band edges of Gd₃NbO₇, at listed points and over the zone, in our DFT code (22 atoms): 14 s on 16 vCPUs (AMD EPYC)."]}